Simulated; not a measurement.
{"material": "Im-3m Ra(110) on F-43m AlSb(110)", "family": "metals on semiconductors and insulators", "design": {"substrate": "AlSb", "film": "Ra", "fit": 1}, "method": "One abrupt interface between two stoichiometric slabs in vacuum, at 0 K, with the film strained to the substrate. Indices are on the axes of each space group's standard setting. Each crystal was relaxed beforehand in r²SCAN+rVV10 in VASP. The learned potential PET-MAD ranked its faces and endings, and with D3 chose the arrangement, and but for magnetic metals and some other magnets set the film's thinning and inner displacements and each slab's far face, which DFT holds as they are. r²SCAN+rVV10 in our DFT code (PAW, 480 eV, dipole correction) relaxed up to 6 Å on each side of the interface, and the same atoms of each slab alone, for up to three pairs of endings. The values are those of the pair with the highest work of separation less the cost of its two cuts, which is the potential's less what the bare slabs gain in DFT. Band edges are those of the unstrained bulk crystals in HSE06, plus any spin–orbit shift from r²SCAN in VASP, lined up by the atoms' potentials in each slab's middle, and followed to the interface along any field there.", "check_against_measurements": {"summary": "The barriers were compared with published measurements on 249 pairs, whatever face was measured and with a pair's two barriers related by its measured gap, and were 0.45 eV off for electrons and 0.53 for holes (root mean square), with the largest misses on wide gaps. Their differences between two substrates under one metal beat predicting none, though for electrons only narrowly without the gaps of over 5 eV, but those between two metals on one substrate didn't: they were 0.44 eV off against 0.38, though 70% of those measured at 0.2 eV or more had the right sign. The works were compared with those of 62 pairs, mostly from liquid drops on ceramics or glass and then raised by 28% (the median by which the solid metals' calculated surface energies exceed their liquids' measured surface tensions), and were 0.76 J/m² too high on average, most of all on nitrides, SiC and diamond, and their differences were worse than predicting none (1.04 against 0.54 J/m²). The dipole is unchecked. Where two metals' barriers were calculated to differ by 0.65 eV or more, the measured difference was typically a third of that, so a ranking of metals is the calculation's, and may not hold in real contacts. The 25 electron barriers that were calculated at 0.6 eV or less, with 1.5 eV or more for holes, were 0.5 eV too low on average. About a fifth of the library was added after this comparison: most of its magnets, ordered alloys and semimetals, every crystal of over 24 atoms, and those with Pr, Nd or a noble gas. Eleven electron barriers with those metals, seven of them Cr's, were then 0.77 eV off, or 0.43 without Cr on BN, which was 2.2 eV too low. Three more were stopped unfinished.", "properties": {"electron barrier": {"bar": "missed, with an error in a change of substrate of 0.63 eV, against a bar of 0.40 and 1.31 for predicting no change", "least_change_taken_as_resolved": "0.65 eV"}, "hole barrier": {"bar": "missed, with an error in a change of substrate of 0.80 eV, against a bar of 0.40 and 1.71 for predicting no change", "least_change_taken_as_resolved": "0.8 eV"}}, "failed": {"a barrier's change between two metals on one substrate": "an error of 0.44 eV, against a bar of 0.40 and 0.38 for predicting no change", "work of separation": "an error in a change of 1.04 J/m², against a bar of 0.45 and 0.54 for predicting no change"}}, "known_limit": "Against measurements of liquid metals on crystals with a gap, this method's works of separation did worse than predicting no change. They are those of ideal, clean faces, and can be many times the measured ones, above all on diamond, SiC and nitrides. Our DFT code often warns that a k-mesh, which is shifted off Γ, lacks the crystal's symmetry. For 107 bulk crystals with that warning, the HSE06 gaps were within 0.1 eV of VASP's. Its effect on the slabs is untested.", "warnings": ["Nothing tests how far the two crystals would react in time, or whether this interface could be grown. Other faces, endings or oxygen contents can give very different values."], "caution": "Some of these results are doubtful; see the notes after them.", "substrate": {"formula": "AlSb", "space_group": "F-43m", "lattice_lengths_A": [6.165, 6.165, 6.165], "face": "(110)", "cells_in_the_ending": 1, "outer_planes_before_relaxing": "AlSb, AlSb at 2.2 Å", "on_the_relaxed_bare_face": "each element's outermost atom lies at a depth of 0.0 Å for Sb and 0.8 Å for Al", "hse06_gap_eV": 1.55, "r2scan_rvv10_gap_without_spin_orbit_coupling_eV": 1.45, "spin_orbit_coupling_included": true, "bare_ionisation_energy_eV": 5.07, "bare_electron_affinity_eV": 3.51}, "film": {"formula": "Ra", "space_group": "Im-3m", "lattice_lengths_A": [5.197, 5.197, 5.197], "face": "(110)", "cells_in_the_ending": 1, "outer_planes_before_relaxing": "Ra, Ra at 3.7 Å", "note": "The lattice lengths are the unstrained crystal's, and the bare levels the strained film's.", "bare_work_function_eV": 2.33}, "fit": "4 cells of Ra(110) on 3 of AlSb(110), with [1-10] along [1-1-2], in 80.6 Å² and 82 atoms; the film is strained by +2.7% and +2.7% in the plane and −0.5% along its normal", "values": {"electron_barrier_eV": 0.94, "hole_barrier_eV": 0.62, "work_of_separation_J_per_m2": 1.09, "shortest_distance_across_A": 3.34, "interface_dipole_eV": -2.12}, "standard_errors": {}, "definitions": {"electron_barrier_eV": "The substrate's conduction edge less the Fermi level.", "hole_barrier_eV": "The Fermi level less the substrate's valence edge.", "work_of_separation_J_per_m2": "The energy to part the interface into two relaxed slabs, with the film still strained.", "shortest_distance_across_A": "The shortest distance between an atom of the substrate and one of the film.", "interface_dipole_eV": "How far joining raises the film's levels against the substrate's, from where a common vacuum level puts them."}, "search": ["the learned potential PET-MAD, with D3's dispersion, relaxed 32 placings, and has a work of separation of 1.10 J/m² for this one", "AlSb ends, before relaxing and in one cell of its face, in AlSb, AlSb at 2.2 Å"], "other_endings": [], "bonding": "shortest distance across 3.34 Å (Ra–Al, the film's atom first); contacts within 1.17 times their covalent radii and 0.7 Å of both atoms' shortest: Ra–Al 6.2 per nm² at 3.34–3.76 Å, Ra–Sb 13.6 per nm² at 3.45–4.21 Å", "structure": {"cell_A": [[4.359, 6.165, 0.0], [-8.719, 6.165, 0.0], [0.0, 0.0, 50.4]], "symbols": "Al Sb Al Sb Al Sb Al Sb Al Sb Al Sb Al Sb Al Sb Al Sb Al Sb Al Sb Al Sb Al Sb Al Sb Al Sb Al Sb Al Sb Al Sb Al Sb Al Sb Al Sb Al Sb Al Sb Al Sb Al Sb Al Sb Al Sb Al Sb Al Sb Al Sb Al Sb Al Sb Al Sb Ra Ra Ra Ra Ra Ra Ra Ra Ra Ra Ra Ra Ra Ra Ra Ra", "substrate_atoms": 66, "positions_from_the_learned_potential_A": [[-4.37, 6.65, 8.27], [-2.18, 7.9, 7.46], [-2.18, 9.22, 9.79], [-4.36, 10.77, 9.92], [-4.36, 6.19, 12.08], [-2.18, 7.74, 12.04], [-2.18, 9.25, 14.24], [-4.36, 10.79, 14.24], [-4.36, 6.17, 16.42], [-2.18, 7.71, 16.42], [-2.18, 9.25, 18.6], [-4.36, 10.79, 18.6], [-4.36, 6.17, 20.78], [-2.18, 7.71, 20.78], [-2.18, 9.25, 22.96], [-4.36, 10.79, 22.96], [-4.37, 6.18, 25.12], [-2.19, 7.73, 25.17], [-2.09, 9.16, 27.45], [-4.31, 10.71, 27.27], [-4.54, 6.43, 29.49], [-2.09, 7.58, 29.72], [-0.01, 0.49, 8.27], [-6.54, 7.9, 7.46], [-6.54, 9.22, 9.79], [0.0, 4.61, 9.92], [-0.0, 0.02, 12.08], [-6.54, 7.74, 12.04], [-6.54, 9.25, 14.24], [0.0, 4.62, 14.24], [0.0, 0.0, 16.42], [-6.54, 7.71, 16.42], [-6.54, 9.25, 18.6], [0.0, 4.62, 18.6], [-8.72, 6.17, 20.78], [-6.54, 7.71, 20.78], [2.18, 3.08, 22.96], [0.0, 4.62, 22.96], [-4.36, 12.31, 25.14], [-6.56, 7.68, 25.11], [2.18, 3.1, 27.23], [0.05, 4.7, 27.24], [-4.45, 12.06, 29.57], [-6.81, 7.87, 29.48], [-0.01, 6.65, 8.27], [-2.18, 1.73, 7.46], [-2.18, 3.06, 9.79], [-4.36, 4.61, 9.92], [-0.0, 6.19, 12.08], [-2.18, 1.57, 12.04], [-2.18, 3.08, 14.24], [-4.36, 4.62, 14.24], [0.0, 6.17, 16.42], [-2.18, 1.54, 16.42], [-2.18, 3.08, 18.6], [-4.36, 4.62, 18.6], [0.0, 6.17, 20.78], [-2.18, 1.54, 20.78], [-2.18, 3.08, 22.96], [-4.36, 4.62, 22.96], [-0.01, 6.21, 25.05], [-2.16, 1.58, 25.19], [-2.17, 3.2, 27.36], [-4.38, 4.73, 27.39], [0.09, 7.4, 27.9], [-2.05, 1.73, 29.61], [-2.41, 6.67, 42.94], [0.03, 5.5, 39.25], [-1.96, 6.87, 34.89], [0.38, 5.04, 30.76], [-6.77, 5.13, 42.94], [-4.33, 3.96, 39.25], [-6.28, 5.41, 35.62], [-4.24, 3.75, 31.54], [1.95, 3.59, 42.94], [-4.33, 8.58, 39.25], [2.14, 4.08, 35.49], [-4.42, 9.14, 31.77], [-2.41, 2.05, 42.94], [0.03, 0.87, 39.25], [-2.27, 2.52, 35.84], [0.12, 1.09, 32.53]], "relaxed_positions_A": [[-4.37, 6.65, 8.27], [-2.18, 7.9, 7.46], [-2.18, 9.22, 9.79], [-4.36, 10.77, 9.92], [-4.36, 6.19, 12.08], [-2.18, 7.74, 12.04], [-2.18, 9.25, 14.24], [-4.36, 10.79, 14.24], [-4.36, 6.17, 16.42], [-2.18, 7.71, 16.42], [-2.18, 9.25, 18.6], [-4.36, 10.79, 18.6], [-4.36, 6.17, 20.78], [-2.18, 7.71, 20.78], [-2.18, 9.25, 22.96], [-4.36, 10.79, 22.96], [-4.36, 6.18, 25.13], [-2.18, 7.73, 25.16], [-2.06, 9.17, 27.42], [-4.33, 10.68, 27.29], [-4.46, 6.32, 29.58], [-2.08, 7.65, 29.73], [-0.01, 0.49, 8.27], [-6.54, 7.9, 7.46], [-6.54, 9.22, 9.79], [0.0, 4.61, 9.92], [-0.0, 0.02, 12.08], [-6.54, 7.74, 12.04], [-6.54, 9.25, 14.24], [0.0, 4.62, 14.24], [0.0, 0.0, 16.42], [-6.54, 7.71, 16.42], [-6.54, 9.25, 18.6], [0.0, 4.62, 18.6], [-8.72, 6.17, 20.78], [-6.54, 7.71, 20.78], [2.18, 3.08, 22.96], [0.0, 4.62, 22.96], [-4.37, 12.29, 25.16], [-6.56, 7.68, 25.13], [2.18, 3.02, 27.32], [0.06, 4.67, 27.23], [-4.47, 12.05, 29.57], [-6.77, 7.77, 29.59], [-0.01, 6.65, 8.27], [-2.18, 1.73, 7.46], [-2.18, 3.06, 9.79], [-4.36, 4.61, 9.92], [-0.0, 6.19, 12.08], [-2.18, 1.57, 12.04], [-2.18, 3.08, 14.24], [-4.36, 4.62, 14.24], [0.0, 6.17, 16.42], [-2.18, 1.54, 16.42], [-2.18, 3.08, 18.6], [-4.36, 4.62, 18.6], [0.0, 6.17, 20.78], [-2.18, 1.54, 20.78], [-2.18, 3.08, 22.96], [-4.36, 4.62, 22.96], [0.02, 6.22, 25.08], [-2.15, 1.59, 25.18], [-2.19, 3.18, 27.36], [-4.38, 4.74, 27.39], [0.09, 7.31, 28.02], [-2.03, 1.74, 29.62], [-2.46, 6.59, 42.97], [-0.02, 5.41, 39.27], [-2.02, 6.93, 35.3], [0.43, 4.97, 30.75], [-6.82, 5.05, 42.97], [-4.38, 3.87, 39.27], [-6.36, 5.42, 35.78], [-4.19, 3.58, 31.74], [1.9, 3.5, 42.97], [-4.38, 8.5, 39.27], [2.11, 4.09, 35.62], [-4.4, 9.07, 31.86], [-2.46, 1.96, 42.97], [-0.02, 0.79, 39.27], [-2.26, 2.51, 35.86], [-0.05, 1.1, 32.62]], "largest_force_eV_per_A": 0.056}, "notes_on_the_results": {"warnings": ["The joined cell has rearranged, moving an atom of Al in AlSb by 1.9 Å and an atom of Ra in Ra by 1.4 Å, and another search could end elsewhere.", "In the joined cell, through much of the slab of Ra, some distances between neighbours have changed by about 0.3 Å beyond any strain, so it may no longer have the structure that is named."]}, "run_times": ["structure search with the learned potential PET-MAD and D3 (82 atoms): 148 s on 16 vCPUs (AMD EPYC).", "r²SCAN+rVV10 potentials and edges of a bulk crystal in our DFT code (2 atoms): 8 s on 16 vCPUs (AMD EPYC).", "HSE06 band edges of a bulk crystal in our DFT code (2 atoms): 15 s on 16 vCPUs (AMD EPYC).", "r²SCAN+rVV10 relaxation of a slab in our DFT code, 2 runs (16 to 82 atoms): 97 to 1,554 s each on 16 vCPUs (AMD EPYC).", "r²SCAN+rVV10 single point of a slab in our DFT code (82 atoms): 175 s on 60 vCPUs (AMD EPYC).", "r²SCAN+rVV10 relaxation of a slab in our DFT code (66 atoms): 20 s on 16 vCPUs (AMD EPYC).", "r²SCAN+rVV10 single point of a slab in our DFT code (66 atoms): 48 s on 16 vCPUs (AMD EPYC).", "r²SCAN+rVV10 single point of a slab in our DFT code (16 atoms): 50 s on 16 vCPUs (AMD EPYC)."]}